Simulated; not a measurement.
{"formula": "InP5", "space_group": "Pmc2_1", "property": "orbital make-up of the electronic states", "method": {"name": "r²SCAN+rVV10, with Löwdin's projections of the states", "program": "our DFT code", "known_error": "In our tests on 61 crystals, our DFT code and VASP agreed within 0.05 eV on a centre and 1 point on a share nine times in ten, but another choice of orbitals often changes a share by 10 to 60% of itself, and typically moves a centre by 0.1 eV, or by 0.3 for an early metal's d and 0.7 for a metal's p."}, "notes": ["Our DFT code projects the states on free atoms' orbitals, made orthogonal by Löwdin's method, and our own script averages over energy, so counts and shares are approximate.", "A shell's centre is the mean energy of the middle 80% of its filled states, over all its element's atoms, and its marks are the means around their 10% and 90% points. Its count includes its share of the bonds, so a formally empty shell has one too.", "Energies are from the valence-band top, and states are counted down to −17 eV. A shell may have gaps between its marks, so its centre is a mean and needn't be a level. Weight in a distant band can pull a mark far out, and the centre too.", "The shares of the highest filled and the lowest empty state are means over any states that are degenerate with them. Those within 0.3 eV can differ, since a flatter band nearby can outweigh that state.", "The rest of the states lies in shells that aren't named, such as most elements' outer s, or in no orbital, as between the atoms.", "These states are calculated without spin–orbit coupling, which would split In 5p."], "caution": "The crystal's structure or ground state is in some doubt; see the notes after the results.", "values": {"filled_shells": {"In 5s": {"electrons_per_atom": 1.7, "centre_eV": -3.49, "lower_mark_eV": -7.1, "upper_mark_eV": -0.5}, "In 5p": {"electrons_per_atom": 1.3, "centre_eV": -4.26, "lower_mark_eV": null, "upper_mark_eV": -1.0}, "P 3p": {"electrons_per_atom": 3.3, "centre_eV": -4.57, "lower_mark_eV": -10.6, "upper_mark_eV": -1.4}}, "shares_within_0.3_eV_of_the_valence_band_top_percent": {"P 3p": 52, "In 5s": 28, "In 5p": 9, "the rest": 11}, "shares_within_0.3_eV_of_the_conduction_band_bottom_percent": {"P 3p": 58, "In 5p": 14, "In 5s": 5, "the rest": 24}, "shares_of_the_highest_filled_state_percent": {"P 3p": 54, "In 5s": 30, "In 5p": 7, "the rest": 9}, "shares_of_the_lowest_empty_state_percent": {"P 3p": 48, "In 5p": 17, "In 5s": 5, "the rest": 31}}, "structure": {"cell": {"a": 6.447, "b": 6.603, "c": 11.988}, "sites": [["In", "2a", 0, 0.0239, 0], ["In", "2b", 0.5, 0.2455, 0.3318], ["P", "2a", 0, 0.3619, 0.2941], ["P", "2a", 0, 0.3121, 0.8195], ["P", "2a", 0, 0.3952, 0.1158], ["P", "2b", 0.5, 0.1421, 0.9793], ["P", "2b", 0.5, 0.3209, 0.8247], ["P", "2b", 0.5, 0.3847, 0.1066], ["P", "4c", 0.251, 0.394, 0.568], ["P", "4c", 0.2528, 0.1831, 0.7172]], "relaxed_in": "r²SCAN+rVV10", "starting_structure": "a guess, made by putting other elements into another crystal's structure, and relaxing or resizing it with learned potentials"}, "ground_state": {"method": "r²SCAN+rVV10", "program": "our DFT code", "energy_above_hull_meV_per_atom": 103, "magnetic_order": "none"}, "notes_on_the_results": {"notes": ["Part of In 5p lies far down, among the s bands, which pull its lower mark down to −12.6 eV, so that isn't given as a value.", "The remaining notes are on the crystal's structure and ground state.", "The crystal's strongest bonds, judged by their lengths, formed layers before its relaxation, and now form a three-dimensional network.", "At its size, the gap in r²SCAN+rVV10 is typically 20 to 40% too narrow, by our tests, and can be under half the real one."]}, "run_times": {"this_property": ["Our DFT code, r²SCAN+rVV10 single point with density of states (24 atoms, 75 k-points, 405-point k-mesh for the density of states): 69 s on 16 vCPUs (AMD EPYC)."]}}